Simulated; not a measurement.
{"formula": "Tl3AtF2", "space_group": "P2_1/m", "property": "orbital make-up of the electronic states", "method": {"name": "r²SCAN+rVV10, with Löwdin's projections of the states", "program": "our DFT code", "known_error": "In our tests on 61 crystals, our DFT code and VASP agreed within 0.05 eV on a centre and 1 point on a share nine times in ten, but another choice of orbitals often changes a share by 10 to 60% of itself, and typically moves a centre by 0.1 eV, or by 0.3 for an early metal's d and 0.7 for a metal's p."}, "notes": ["Our DFT code projects the states on free atoms' orbitals, made orthogonal by Löwdin's method, and our own script averages over energy, so counts and shares are approximate.", "A shell's centre is the mean energy of the middle 80% of its filled states, over all its element's atoms, and its marks are the means around their 10% and 90% points. Its count includes its share of the bonds, so a formally empty shell has one too.", "What a shell has below the lowest energy that is counted, as in the 2s bands of N, O and F, is left out, so its count can be short.", "Energies are from the valence-band top, and states are counted down to −12 eV, or −17 for Tl 6s. A shell may have gaps between its marks, so its centre is a mean and needn't be a level. Weight in a distant band can pull a mark far out, and the centre too.", "The shares of the highest filled and the lowest empty state are means over any states that are degenerate with them. Those within 0.3 eV can differ, since a flatter band nearby can outweigh that state.", "The rest of the states lies in shells that aren't named, such as most elements' outer s, or in no orbital, as between the atoms.", "These states are calculated without spin–orbit coupling, which would split At 6p and Tl 6p.", "The remaining notes are on the crystal's structure and ground state.", "Nearly all the compounds of At from which the hull is built are copies of like elements' compounds, so a missing competing phase is likelier than usual.", "Spin–orbit coupling, left out unless a result names it, is strong in At. In our r²SCAN tests it raised four astatides' formation energies by 0.2 eV per At atom, lowered KAtF₄'s by as much, and narrowed the astatides' gaps by up to 0.9 eV.", "Without spin–orbit coupling, the gap in r²SCAN+rVV10 of a halide of Tl or Pb is typically about 10% too narrow.", "With spin–orbit coupling a gap in r²SCAN+rVV10 is usually too narrow, so it needn't be nearer the real one than the gap without."], "values": {"filled_shells": {"Tl 6s": {"electrons_per_atom": 1.8, "centre_eV": -3.79, "lower_mark_eV": -5.9, "upper_mark_eV": -0.9}, "Tl 6p": {"electrons_per_atom": 0.7, "centre_eV": -3.15, "lower_mark_eV": -5.5, "upper_mark_eV": -1.1}, "At 6p": {"electrons_per_atom": 5.1, "centre_eV": -1.26, "lower_mark_eV": -3.1, "upper_mark_eV": -0.4}, "F 2p": {"electrons_per_atom": 5.6, "centre_eV": -3.84, "lower_mark_eV": -5.6, "upper_mark_eV": -2.2}}, "shares_within_0.3_eV_of_the_valence_band_top_percent": {"At 6p": 68, "Tl 6s": 23, "F 2p": 4, "Tl 6p": 4, "the rest": 1}, "shares_within_0.3_eV_of_the_conduction_band_bottom_percent": {"Tl 6p": 80, "F 2p": 4, "At 6p": 3, "Tl 6s": 3, "the rest": 10}, "shares_of_the_highest_filled_state_percent": {"At 6p": 75, "Tl 6s": 21, "F 2p": 2, "Tl 6p": 1, "the rest": 1}, "shares_of_the_lowest_empty_state_percent": {"Tl 6p": 88, "F 2p": 2, "Tl 6s": 2, "the rest": 9}}, "structure": {"cell": {"a": 7.253, "b": 6.287, "c": 7.385, "beta": 98.66}, "sites": [["Tl", "2e", 0.123, 0.25, 0.4499], ["Tl", "2e", 0.17, 0.25, 0.9354], ["Tl", "2e", 0.6273, 0.25, 0.7978], ["At", "2e", 0.625, 0.25, 0.3219], ["F", "4f", 0.0978, 0.5028, 0.1944]], "relaxed_in": "r²SCAN+rVV10", "starting_structure": "a guess, made by putting other elements into another crystal's structure, with its cell estimated from like compounds, by learned potentials and a fit to DFT's volumes"}, "ground_state": {"method": "r²SCAN+rVV10", "program": "our DFT code", "energy_above_hull_meV_per_atom": 3, "magnetic_order": "none"}, "run_times": {"this_property": ["Our DFT code, r²SCAN+rVV10 single point with density of states (12 atoms, 4×4×4 k-mesh, 576-point k-mesh for the density of states): 1.8 min on 16 vCPUs (Intel Xeon)."]}}